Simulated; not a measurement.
{"series": "Pairs of an interstitial H with a defect on a site of Zr in monoclinic ZrO2, at the charge +1", "what_changes": "the partner", "about": "These values are gathered from the members' own records, and the series may have further members that aren't given here. A pair of members is compared in the methods that have both. The methods disagree on it if two put it in opposite orders, each by more than any stated margin, and it's otherwise too close to tell if one is within that margin. Signs are counted likewise. A percentage is null where the mean size is within the margin. Agreement between methods doesn't show that they're right.", "quantities": [{"quantity": "the relaxation volume with the Fermi level tied to the conduction band's edge, in Å³", "methods_and_checks": ["Plane-wave PAW DFT, from supercells' stresses, with each method on its own lattice. Against measurements, and as a share of their mean size, HSE06 missed the volumes of 12 dopants in Si, Ge, GaAs and diamond by 20% on average, the pressure shifts of 16 levels in Si, Ge, GaAs and InP by 19%, and the traceless dipoles of 6 defects in Si and diamond by 26%, with every clear sign right. Most of those levels' shifts are largely the band's own. No other host was checked, and so no oxide or nitride."], "members": [{"member": "Nb on a site of Zr", "HSE06": -2.0, "DD-r²SCAN": -2.7, "r²SCAN": -2.7}, {"member": "Si on a site of Zr", "HSE06": 4.3, "DD-r²SCAN": 5.2, "r²SCAN": 5.2}], "agreement": {"margin": 0.7, "all methods": {"on_each_member's_sign": {"agree": 2, "disagree": 0}, "on_each_pair's_order": {"agree": 1, "disagree": 0}}, "DD-r²SCAN against HSE06": {"on_each_member's_sign": {"agree": 2, "disagree": 0}, "on_each_pair's_order": {"agree": 1, "disagree": 0}, "mean_difference": 0.1, "mean_absolute_difference_as_percent_of_the_mean_size": 25.4, "mean_absolute_difference_in_changes_between_members_as_percent_of_their_mean_size": 25.4}, "r²SCAN against HSE06": {"on_each_member's_sign": {"agree": 2, "disagree": 0}, "on_each_pair's_order": {"agree": 1, "disagree": 0}, "mean_difference": 0.1, "mean_absolute_difference_as_percent_of_the_mean_size": 25.4, "mean_absolute_difference_in_changes_between_members_as_percent_of_their_mean_size": 25.4}}}]}